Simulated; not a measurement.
{"formula": "Sr4SnTe5", "space_group": "I4", "property": "orbital make-up of the electronic states", "method": {"name": "r²SCAN+rVV10, with Löwdin's projections of the states", "program": "our DFT code", "known_error": "In our tests on 61 crystals, our DFT code and VASP agreed within 0.05 eV on a centre and 1 point on a share nine times in ten, but another choice of orbitals often changes a share by 10 to 60% of itself, and typically moves a centre by 0.1 eV, or by 0.3 for an early metal's d and 0.7 for a metal's p."}, "notes": ["Our DFT code projects the states on free atoms' orbitals, made orthogonal by Löwdin's method, and our own script averages over energy, so counts and shares are approximate.", "A shell's centre is the mean energy of the middle 80% of its filled states, over all its element's atoms, and its marks are the means around their 10% and 90% points. Its count includes its share of the bonds, so a formally empty shell has one too.", "Energies are from the valence-band top, and states are counted down to −17 eV. A shell may have gaps between its marks, so its centre is a mean and needn't be a level. Weight in a distant band can pull a mark far out, and the centre too.", "The shares of the highest filled and the lowest empty state are means over any states that are degenerate with them. Those within 0.3 eV can differ, since a flatter band nearby can outweigh that state.", "The rest of the states lies in shells that aren't named, such as most elements' outer s, or in no orbital, as between the atoms. Most metals' empty p shells aren't projected on, so their neighbours' counts and shares take in part of that weight.", "The empty d shell of Sr is projected on for the shares, and not for the counts.", "The d shell of Sr is wide enough to take in part of the neighbours' states, so its weight in the filled states can be too high.", "These states are calculated without spin–orbit coupling, which would split Sn 5p and Te 5p.", "The remaining notes are on the crystal's structure and ground state.", "The gap in r²SCAN+rVV10 is typically 20 to 30% too narrow, by our tests."], "values": {"filled_shells": {"Sn 5s": {"electrons_per_atom": 1.9, "centre_eV": -5.41, "lower_mark_eV": -8.3, "upper_mark_eV": -0.3}, "Sn 5p": {"electrons_per_atom": 1.9, "centre_eV": null, "lower_mark_eV": null, "upper_mark_eV": -1.3}, "Te 5s": {"electrons_per_atom": 1.8, "centre_eV": -10.12, "lower_mark_eV": -10.5, "upper_mark_eV": -9.5}, "Te 5p": {"electrons_per_atom": 5.2, "centre_eV": -1.61, "lower_mark_eV": -2.8, "upper_mark_eV": -0.7}}, "shares_within_0.3_eV_of_the_valence_band_top_percent": {"Te 5p": 56, "Sn 5s": 22, "Sr 4d": 15, "Sn 5p": 5, "Te 5s": 1, "the rest": 2}, "shares_within_0.3_eV_of_the_conduction_band_bottom_percent": {"Sn 5p": 51, "Sr 4d": 30, "Te 5p": 9, "Te 5s": 4, "Sn 5s": 1, "the rest": 5}, "shares_of_the_highest_filled_state_percent": {"Te 5p": 49, "Sn 5s": 28, "Sr 4d": 17, "Sn 5p": 5, "the rest": 2}, "shares_of_the_lowest_empty_state_percent": {"Sn 5p": 73, "Te 5p": 9, "Te 5s": 7, "Sr 4d": 4, "Sn 5s": 1, "the rest": 6}}, "structure": {"cell": {"a": 10.467, "c": 6.631}, "sites": [["Sr", "8c", 0.0996, 0.3, 0], ["Sn", "2a", 0, 0, 0.4781], ["Te", "2a", 0, 0, 0.0229], ["Te", "8c", 0.0982, 0.2948, 0.4993]], "relaxed_in": "r²SCAN+rVV10", "starting_structure": "a guess, made by putting other elements into a known structure and scaling its cell"}, "ground_state": {"method": "r²SCAN+rVV10", "program": "our DFT code", "energy_above_hull_meV_per_atom": 23, "magnetic_order": "none"}, "notes_on_the_results": {"notes": ["Part of Sn 5p lies far down, among the s bands, which pull its lower mark down to −9.1 eV, and can pull its centre too, which comes out at −3.02 eV, so neither is given as a value."]}, "run_times": {"this_property": ["Our DFT code, r²SCAN+rVV10 single point with density of states, 2 runs (10 atoms, 5×5×5 k-mesh, 10×10×10 k-mesh for the density of states): 56 to 65 s each on 16 vCPUs (AMD EPYC).", "Of these, the runs added for the analysis of the shells (methods run: r²SCAN+rVV10) used 17 vCPU-minutes.", "Of these, the runs added for the analysis of the band edges (methods run: r²SCAN+rVV10) used 15 vCPU-minutes.", "A calculation may also rest on runs that weren't added for it."]}}